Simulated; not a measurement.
{"series": "Adsorption of RuCp2 on monoclinic HfO₂(-111), beyond DFT", "what_changes": "how the surface is ended", "about": "These values are gathered from the members' own records, and the series may have further members that aren't given here. A pair of members is compared in the methods that have both. The methods disagree on it if two put it in opposite orders, each by more than any stated margin, and it's otherwise too close to tell if one is within that margin. Signs are counted likewise. A percentage is null where the mean size is within the margin. Agreement between methods doesn't show that they're right.", "quantities": [{"quantity": "adsorption energy, in eV", "methods_and_checks": ["Plane-wave PAW DFT, with one adsorbate in a periodic slab's cell. A learned potential proposed the poses, r²SCAN+rVV10 relaxed the best, and the other functionals took its lowest structure, which they relaxed again on metals and left as it was elsewhere, so another form may be lower in them. Each value is for the lowest structure found in which the adsorbate stays whole, counted from the clean slab and the free adsorbate, and is negative for binding. A member that reacted in every start, or in effect in its lowest structure, is missing. Reactions weren't searched for and no barrier was calculated, so a member with no remark on a lower product may be only metastable too. Members can also differ in their cell, as each one's coverage shows, and unlike surfaces in their slab's thickness and in how fully they're ended. The methods beyond DFT are single points on r²SCAN+rVV10's structures. The RPA takes the whole slab and PBEsol's orbitals, and rSE adds renormalised single excitations. A CCSD(T)-corrected value is RPA+rSE's on the slab, or failing that r²SCAN+rVV10's, plus CCSD(T)'s difference from it on a capped cluster."], "members": [{"member": "bare monoclinic HfO₂(-111)", "note": "0.8 per nm²; C partly bonded to the surface's Hf at 3.06 Å; in r²SCAN+rVV10 its class is unchecked against measurements; in RPA+rSE its class is unchecked against measurements", "RPA+rSE": -0.94, "RPA": -0.73, "r²SCAN+rVV10": -0.94, "rev-vdW-DF2": -0.72, "RPBE-D3": -0.76, "HSE06-D3": -1.04, "ωB97M-V": -1.02}, {"member": "chlorinated monoclinic HfO₂(-111), with 2.3 terminal Cl and 6.9 bridging Cl per nm²", "note": "0.8 per nm²; no bond to the surface; in r²SCAN+rVV10 its class is unchecked against measurements; in RPA+rSE its class is unchecked against measurements", "RPA+rSE": -0.48, "RPA": -0.42, "r²SCAN+rVV10": -0.5, "rev-vdW-DF2": -0.43, "RPBE-D3": -0.44, "HSE06-D3": -0.59, "ωB97M-V": -0.57}, {"member": "fluorinated monoclinic HfO₂(-111), with 18.3 F per nm²", "note": "0.8 per nm²; no bond to the surface; counted from a metastable form of the clean slab; in r²SCAN+rVV10 its class is unchecked against measurements; in RPA+rSE its class is unchecked against measurements", "RPA+rSE": -0.58, "RPA": -0.48, "r²SCAN+rVV10": -0.63, "rev-vdW-DF2": -0.45, "RPBE-D3": -0.46, "HSE06-D3": -0.68, "ωB97M-V": -0.67}, {"member": "hydroxylated monoclinic HfO₂(-111), with 2.3 terminal OH and 2.3 bridging OH per nm²", "note": "0.8 per nm²; C bonded to the surface's Hf at 2.86 Å; in r²SCAN+rVV10 its class is unchecked against measurements; in RPA+rSE its class is unchecked against measurements", "RPA+rSE": -0.78, "RPA": -0.62, "r²SCAN+rVV10": -0.82, "rev-vdW-DF2": -0.6, "RPBE-D3": -0.66, "HSE06-D3": -0.9, "ωB97M-V": -0.85}, {"member": "hydroxylated monoclinic HfO₂(-111), with 2.3 terminal OH, 2.3 bridging OH and 2.3 H₂O per nm²", "note": "0.8 per nm²; no bond to the surface; in r²SCAN+rVV10 its class is unchecked against measurements; in RPA+rSE its class is unchecked against measurements", "RPA+rSE": -0.73, "RPA": -0.53, "r²SCAN+rVV10": -0.81, "rev-vdW-DF2": -0.6, "RPBE-D3": -0.78, "HSE06-D3": -0.92, "ωB97M-V": -0.85}], "agreement": {"margin": 0.05, "all methods": {"on_each_member's_sign": {"agree": 5, "disagree": 0}, "on_each_pair's_order": {"agree": 6, "disagree": 1, "too_close_to_tell": 3}}, "RPA against RPA+rSE": {"on_each_member's_sign": {"agree": 5, "disagree": 0}, "on_each_pair's_order": {"agree": 8, "disagree": 0, "too_close_to_tell": 2}, "mean_difference": 0.146, "mean_absolute_difference_as_percent_of_the_mean_size": 20.8, "mean_absolute_difference_in_changes_between_members_as_percent_of_their_mean_size": 35.7}, "r²SCAN+rVV10 against RPA+rSE": {"on_each_member's_sign": {"agree": 5, "disagree": 0}, "on_each_pair's_order": {"agree": 9, "disagree": 0, "too_close_to_tell": 1}, "mean_difference": -0.038, "mean_absolute_difference_as_percent_of_the_mean_size": 5.4, "mean_absolute_difference_in_changes_between_members_as_percent_of_their_mean_size": 17.0}, "rev-vdW-DF2 against RPA+rSE": {"on_each_member's_sign": {"agree": 5, "disagree": 0}, "on_each_pair's_order": {"agree": 8, "disagree": 0, "too_close_to_tell": 2}, "mean_difference": 0.142, "mean_absolute_difference_as_percent_of_the_mean_size": 20.2, "mean_absolute_difference_in_changes_between_members_as_percent_of_their_mean_size": 34.8}, "RPBE-D3 against RPA+rSE": {"on_each_member's_sign": {"agree": 5, "disagree": 0}, "on_each_pair's_order": {"agree": 7, "disagree": 0, "too_close_to_tell": 3}, "mean_difference": 0.082, "mean_absolute_difference_as_percent_of_the_mean_size": 14.5, "mean_absolute_difference_in_changes_between_members_as_percent_of_their_mean_size": 48.2}, "HSE06-D3 against RPA+rSE": {"on_each_member's_sign": {"agree": 5, "disagree": 0}, "on_each_pair's_order": {"agree": 9, "disagree": 0, "too_close_to_tell": 1}, "mean_difference": -0.124, "mean_absolute_difference_as_percent_of_the_mean_size": 17.7, "mean_absolute_difference_in_changes_between_members_as_percent_of_their_mean_size": 17.9}, "ωB97M-V against RPA+rSE": {"on_each_member's_sign": {"agree": 5, "disagree": 0}, "on_each_pair's_order": {"agree": 9, "disagree": 0, "too_close_to_tell": 1}, "mean_difference": -0.09, "mean_absolute_difference_as_percent_of_the_mean_size": 12.8, "mean_absolute_difference_in_changes_between_members_as_percent_of_their_mean_size": 9.8}}}]}